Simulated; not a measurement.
{"series": "Guests at the Σ13 (510)[001] symmetric tilt boundary of Mo (bcc)", "what_changes": "the guest", "about": "These values are gathered from the members' own records, and the series may have further members that aren't given here. A pair of members is compared in the methods that have both. The methods disagree on it if two put it in opposite orders, each by more than any stated margin, and it's otherwise too close to tell if one is within that margin. Signs are counted likewise. A percentage is null where the mean size is within the margin. Agreement between methods doesn't show that they're right.", "quantities": [{"quantity": "segregation energy, in eV: the guest's lowest form at the boundary less its lowest in the bulk, so negative where it's bound", "methods_and_checks": [{"for": ["H", "B", "C", "N", "O", "F", "Mg", "Al", "Si", "P", "S", "Cl", "Ar", "Sc", "Ti", "Ni", "Cu", "Zn", "Ga", "Ge", "Y", "Zr", "Nb", "Ru", "Rh", "Pd", "Ag", "In", "Sn", "Sb", "Hf", "Ta", "W", "Re", "Ir", "Pt", "Au", "Bi"], "about": "r²SCAN relaxations, from a learned potential's search, with the other methods as single points on those structures, scaled to their own lattices. They're at 0 K, with one guest in a small periodic cell. In our tests on 14 cases in metals, twice the area moved the lowest segregation energy by 0.04 eV on average (6% of the mean size, and at most 0.20 eV), and the change in the work of separation by 0.05 eV on average (5% of the mean size, and at most 0.39 eV). Harder searches on other potentials found a form over 0.05 eV lower, in the bulk or at the boundary, in none of 40 random cases, and on the faces in 1 of 40. This sort missed its lab check, of segregation energies in metals. Differences between guests' enthalpies in one metal were off by 0.43 eV, or 139% of their measured size. The median of three of our higher-energy boundaries stood for a polycrystal. Ours is the lowest site's energy at 0 K, while a measurement is made hot, and averages over many sites."}, {"for": ["Cr", "Mn"], "about": "r²SCAN relaxations, from a learned potential's search, with the other methods as single points on those structures, scaled to their own lattices. They're at 0 K, with one guest in a small periodic cell. In our tests on 14 cases in metals, twice the area moved the lowest segregation energy by 0.04 eV on average (6% of the mean size, and at most 0.20 eV), and the change in the work of separation by 0.05 eV on average (5% of the mean size, and at most 0.39 eV). Harder searches on other potentials found a form over 0.05 eV lower, in the bulk or at the boundary, in none of 40 random cases, and on the faces in 1 of 40. This sort missed its lab check, of segregation energies in metals. Differences between guests' enthalpies in one metal were off by 0.43 eV, or 139% of their measured size. The median of three of our higher-energy boundaries stood for a polycrystal. Ours is the lowest site's energy at 0 K, while a measurement is made hot, and averages over many sites."}], "members": [{"member": "H", "r²SCAN": -1.0, "PBEsol": -1.05, "RPBE": -0.94}, {"member": "B", "r²SCAN": -3.96, "PBEsol": -3.95, "RPBE": -3.63}, {"member": "C", "r²SCAN": -2.65, "PBEsol": -2.66, "RPBE": -2.36}, {"member": "N", "r²SCAN": -1.93, "PBEsol": -1.93, "RPBE": -1.79}, {"member": "O", "r²SCAN": -2.62, "PBEsol": -2.52, "RPBE": -2.42}, {"member": "F", "r²SCAN": -2.95, "PBEsol": -2.81, "RPBE": -2.7}, {"member": "Mg", "r²SCAN": -0.81, "PBEsol": -0.77, "RPBE": -0.79}, {"member": "Al", "r²SCAN": -0.31, "PBEsol": -0.25, "RPBE": -0.27}, {"member": "Si", "r²SCAN": -1.05, "PBEsol": -0.88, "RPBE": -0.98}, {"member": "P", "r²SCAN": -2.47, "PBEsol": -2.25, "RPBE": -2.3}, {"member": "S", "r²SCAN": -2.97, "PBEsol": -2.71, "RPBE": -2.63}, {"member": "Cl", "r²SCAN": -2.56, "PBEsol": -2.24, "RPBE": -2.27}, {"member": "Ar", "r²SCAN": -2.5, "PBEsol": -2.06, "RPBE": -2.1}, {"member": "Sc", "r²SCAN": -1.06, "PBEsol": -0.97, "RPBE": -1.02}, {"member": "Ti", "r²SCAN": -0.11, "PBEsol": -0.06, "RPBE": -0.12}, {"member": "Cr", "r²SCAN": -0.48, "PBEsol": -0.47, "RPBE": -0.43}, {"member": "Mn", "r²SCAN": -0.41, "PBEsol": -0.71, "RPBE": -0.53}, {"member": "Ni", "r²SCAN": -1.63, "PBEsol": -1.54, "RPBE": -1.37}, {"member": "Cu", "r²SCAN": -1.02, "PBEsol": -0.93, "RPBE": -0.78}, {"member": "Zn", "r²SCAN": -0.65, "PBEsol": -0.57, "RPBE": -0.52}, {"member": "Ga", "r²SCAN": -0.67, "PBEsol": -0.58, "RPBE": -0.56}, {"member": "Ge", "r²SCAN": -1.0, "PBEsol": -0.89, "RPBE": -0.88}, {"member": "Y", "r²SCAN": -2.25, "PBEsol": -2.11, "RPBE": -2.13}, {"member": "Zr", "r²SCAN": -1.27, "PBEsol": -1.2, "RPBE": -1.18}, {"member": "Nb", "r²SCAN": -0.44, "PBEsol": -0.42, "RPBE": -0.4}, {"member": "Ru", "r²SCAN": -0.91, "PBEsol": -0.82, "RPBE": -0.81}, {"member": "Rh", "r²SCAN": -1.03, "PBEsol": -0.94, "RPBE": -0.92}, {"member": "Pd", "r²SCAN": -0.97, "PBEsol": -0.91, "RPBE": -0.97}, {"member": "Ag", "r²SCAN": -1.19, "PBEsol": -1.11, "RPBE": -1.18}, {"member": "In", "r²SCAN": -1.31, "PBEsol": -1.27, "RPBE": -1.29}, {"member": "Sn", "r²SCAN": -1.19, "PBEsol": -1.18, "RPBE": -1.18}, {"member": "Sb", "r²SCAN": -1.1, "PBEsol": -1.11, "RPBE": -1.1}, {"member": "Hf", "r²SCAN": -1.05, "PBEsol": -1.02, "RPBE": -1.04}, {"member": "Ta", "r²SCAN": -0.35, "PBEsol": -0.36, "RPBE": -0.35}, {"member": "W", "r²SCAN": 0.03, "PBEsol": 0.03, "RPBE": 0.03}, {"member": "Re", "r²SCAN": -0.29, "PBEsol": -0.26, "RPBE": -0.27}, {"member": "Ir", "r²SCAN": -1.03, "PBEsol": -0.93, "RPBE": -0.94}, {"member": "Pt", "r²SCAN": -1.01, "PBEsol": -0.99, "RPBE": -1.0}, {"member": "Au", "r²SCAN": -1.32, "PBEsol": -1.27, "RPBE": -1.29}, {"member": "Bi", "r²SCAN": -1.93, "PBEsol": -1.92, "RPBE": -1.9}], "agreement": {"margin": 0.05, "PBEsol against r²SCAN": {"on_each_member's_sign": {"agree": 39, "disagree": 0, "too_close_to_tell": 1}, "on_each_pair's_order": {"agree": 713, "disagree": 4, "too_close_to_tell": 63}, "mean_difference": 0.0708, "mean_absolute_difference_as_percent_of_the_mean_size": 6.7, "mean_absolute_difference_in_changes_between_members_as_percent_of_their_mean_size": 10.9}, "RPBE against r²SCAN": {"on_each_member's_sign": {"agree": 39, "disagree": 0, "too_close_to_tell": 1}, "on_each_pair's_order": {"agree": 711, "disagree": 1, "too_close_to_tell": 68}, "mean_difference": 0.103, "mean_absolute_difference_as_percent_of_the_mean_size": 8.2, "mean_absolute_difference_in_changes_between_members_as_percent_of_their_mean_size": 12.8}}}, {"quantity": "change in the ideal work of separation, in eV for each guest, when the boundary is parted into two free faces, with the guest in its lowest form on or just under either face", "methods_and_checks": [{"for": ["H", "B", "C", "N", "O", "F", "Mg", "Al", "Si", "P", "S", "Cl", "Ar", "Sc", "Ti", "Ni", "Cu", "Zn", "Ga", "Ge", "Y", "Zr", "Nb", "Ru", "Rh", "Pd", "Ag", "In", "Sn", "Sb", "Hf", "Ta", "W", "Re", "Ir", "Pt", "Au", "Bi"], "about": "r²SCAN relaxations, from a learned potential's search, with the other methods as single points on those structures, scaled to their own lattices. They're at 0 K, with one guest in a small periodic cell. In our tests on 14 cases in metals, twice the area moved the lowest segregation energy by 0.04 eV on average (6% of the mean size, and at most 0.20 eV), and the change in the work of separation by 0.05 eV on average (5% of the mean size, and at most 0.39 eV). Harder searches on other potentials found a form over 0.05 eV lower, in the bulk or at the boundary, in none of 40 random cases, and on the faces in 1 of 40. This sort passed its lab check, of the sign of a guest's effect on cohesion in metals. Most of those measurements are loose, and the size of the change is unchecked."}, {"for": ["Cr", "Mn"], "about": "r²SCAN relaxations, from a learned potential's search, with the other methods as single points on those structures, scaled to their own lattices. They're at 0 K, with one guest in a small periodic cell. In our tests on 14 cases in metals, twice the area moved the lowest segregation energy by 0.04 eV on average (6% of the mean size, and at most 0.20 eV), and the change in the work of separation by 0.05 eV on average (5% of the mean size, and at most 0.39 eV). Harder searches on other potentials found a form over 0.05 eV lower, in the bulk or at the boundary, in none of 40 random cases, and on the faces in 1 of 40. This sort passed its lab check, of the sign of a guest's effect on cohesion in metals. Most of those measurements are loose, and the size of the change is unchecked."}], "members": [{"member": "H", "r²SCAN": -0.42, "PBEsol": -0.28, "RPBE": -0.39}, {"member": "B", "r²SCAN": 0.8, "PBEsol": 0.9, "RPBE": 0.81}, {"member": "C", "r²SCAN": -0.29, "PBEsol": -0.11, "RPBE": -0.3}, {"member": "N", "r²SCAN": -1.04, "PBEsol": -0.93, "RPBE": -0.98}, {"member": "O", "r²SCAN": -1.61, "PBEsol": -1.6, "RPBE": -1.75}, {"member": "F", "r²SCAN": -2.81, "PBEsol": -2.88, "RPBE": -2.94}, {"member": "Mg", "r²SCAN": -1.5, "PBEsol": -1.54, "RPBE": -1.3}, {"member": "Al", "r²SCAN": -0.99, "PBEsol": -1.0, "RPBE": -0.87}, {"member": "Si", "r²SCAN": -0.75, "PBEsol": -0.73, "RPBE": -0.66}, {"member": "P", "r²SCAN": -0.98, "PBEsol": -0.79, "RPBE": -0.86}, {"member": "S", "r²SCAN": -2.14, "PBEsol": -1.82, "RPBE": -2.07}, {"member": "Cl", "r²SCAN": -4.04, "PBEsol": -3.67, "RPBE": -4.03}, {"member": "Ar", "r²SCAN": -6.11, "PBEsol": -5.84, "RPBE": -6.27}, {"member": "Sc", "r²SCAN": -0.74, "PBEsol": -0.77, "RPBE": -0.61}, {"member": "Ti", "r²SCAN": -0.11, "PBEsol": -0.16, "RPBE": -0.06}, {"member": "Cr", "r²SCAN": -0.6, "PBEsol": 0.23, "RPBE": -0.08}, {"member": "Mn", "r²SCAN": -0.98, "PBEsol": -0.17, "RPBE": -0.52}, {"member": "Ni", "r²SCAN": -0.15, "PBEsol": -0.13, "RPBE": -0.27}, {"member": "Cu", "r²SCAN": -0.84, "PBEsol": -0.82, "RPBE": -0.96}, {"member": "Zn", "r²SCAN": -1.25, "PBEsol": -1.23, "RPBE": -1.27}, {"member": "Ga", "r²SCAN": -1.17, "PBEsol": -1.18, "RPBE": -1.17}, {"member": "Ge", "r²SCAN": -1.39, "PBEsol": -1.32, "RPBE": -1.33}, {"member": "Y", "r²SCAN": -1.47, "PBEsol": -1.43, "RPBE": -1.25}, {"member": "Zr", "r²SCAN": -0.06, "PBEsol": -0.06, "RPBE": 0.04}, {"member": "Nb", "r²SCAN": 0.35, "PBEsol": 0.33, "RPBE": 0.36}, {"member": "Ru", "r²SCAN": -0.32, "PBEsol": -0.31, "RPBE": -0.34}, {"member": "Rh", "r²SCAN": -0.8, "PBEsol": -0.77, "RPBE": -0.81}, {"member": "Pd", "r²SCAN": -1.28, "PBEsol": -1.2, "RPBE": -1.18}, {"member": "Ag", "r²SCAN": -1.54, "PBEsol": -1.48, "RPBE": -1.49}, {"member": "In", "r²SCAN": -1.55, "PBEsol": -1.52, "RPBE": -1.46}, {"member": "Sn", "r²SCAN": -1.76, "PBEsol": -1.68, "RPBE": -1.64}, {"member": "Sb", "r²SCAN": -2.41, "PBEsol": -2.22, "RPBE": -2.23}, {"member": "Hf", "r²SCAN": 0.19, "PBEsol": 0.14, "RPBE": 0.23}, {"member": "Ta", "r²SCAN": 0.4, "PBEsol": 0.45, "RPBE": 0.41}, {"member": "W", "r²SCAN": -0.03, "PBEsol": -0.03, "RPBE": -0.03}, {"member": "Re", "r²SCAN": 0.16, "PBEsol": 0.13, "RPBE": 0.15}, {"member": "Ir", "r²SCAN": -0.48, "PBEsol": -0.48, "RPBE": -0.49}, {"member": "Pt", "r²SCAN": -1.08, "PBEsol": -0.99, "RPBE": -0.99}, {"member": "Au", "r²SCAN": -1.36, "PBEsol": -1.28, "RPBE": -1.31}, {"member": "Bi", "r²SCAN": -2.83, "PBEsol": -2.62, "RPBE": -2.63}], "agreement": {"margin": 0.05, "PBEsol against r²SCAN": {"on_each_member's_sign": {"agree": 38, "disagree": 1, "too_close_to_tell": 1}, "on_each_pair's_order": {"agree": 726, "disagree": 17, "too_close_to_tell": 37}, "mean_difference": 0.103, "mean_absolute_difference_as_percent_of_the_mean_size": 9.7, "mean_absolute_difference_in_changes_between_members_as_percent_of_their_mean_size": 13.5}, "RPBE against r²SCAN": {"on_each_member's_sign": {"agree": 38, "disagree": 0, "too_close_to_tell": 2}, "on_each_pair's_order": {"agree": 730, "disagree": 14, "too_close_to_tell": 36}, "mean_difference": 0.061, "mean_absolute_difference_as_percent_of_the_mean_size": 8.1, "mean_absolute_difference_in_changes_between_members_as_percent_of_their_mean_size": 10.8}}}]}